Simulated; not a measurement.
{"material": "Pa-3 CoS₂(100) on Cmc2₁ Cs₂S₃(010)", "family": "metals on semiconductors and insulators", "design": {"substrate": "Cs2S3", "film": "CoS2", "fit": 1}, "method": "One abrupt interface between two stoichiometric slabs in vacuum, at 0 K, with the film strained to the substrate. Indices are on the axes of each space group's standard setting. Each crystal was relaxed beforehand in r²SCAN+rVV10 in VASP. The learned potential PET-MAD ranked its faces and endings, and with D3 chose the arrangement, and but for magnetic metals and some other magnets set the film's thinning and inner displacements and each slab's far face, which DFT holds as they are. r²SCAN+rVV10 in our DFT code (PAW, 480 eV, dipole correction) relaxed up to 6 Å on each side of the interface, and the same atoms of each slab alone, for up to three pairs of endings. The values are those of the pair with the highest work of separation less the cost of its two cuts, which is the potential's less what the bare slabs gain in DFT. Band edges are those of the unstrained bulk crystals in HSE06, plus any spin–orbit shift from r²SCAN in VASP, lined up by the atoms' potentials in each slab's middle, and followed to the interface along any field there.", "check_against_measurements": {"summary": "The barriers were compared with published measurements on 249 pairs, whatever face was measured and with a pair's two barriers related by its measured gap, and were 0.45 eV off for electrons and 0.53 for holes (root mean square), with the largest misses on wide gaps. Their differences between two substrates under one metal beat predicting none, though for electrons only narrowly without the gaps of over 5 eV, but those between two metals on one substrate didn't: they were 0.44 eV off against 0.38, though 70% of those measured at 0.2 eV or more had the right sign. The works were compared with those of 62 pairs, mostly from liquid drops on ceramics or glass and then raised by 28% (the median by which the solid metals' calculated surface energies exceed their liquids' measured surface tensions), and were 0.76 J/m² too high on average, most of all on nitrides, SiC and diamond, and their differences were worse than predicting none (1.04 against 0.54 J/m²). The dipole is unchecked. Where two metals' barriers were calculated to differ by 0.65 eV or more, the measured difference was typically a third of that, so a ranking of metals is the calculation's, and may not hold in real contacts. The 25 electron barriers that were calculated at 0.6 eV or less, with 1.5 eV or more for holes, were 0.5 eV too low on average. About a fifth of the library was added after this comparison: most of its magnets, ordered alloys and semimetals, every crystal of over 24 atoms, and those with Pr, Nd or a noble gas. Eleven electron barriers with those metals, seven of them Cr's, were then 0.77 eV off, or 0.43 without Cr on BN, which was 2.2 eV too low. Three more were stopped unfinished.", "properties": {"electron barrier": {"bar": "missed, with an error in a change of substrate of 0.63 eV, against a bar of 0.40 and 1.31 for predicting no change", "least_change_taken_as_resolved": "0.65 eV"}, "hole barrier": {"bar": "missed, with an error in a change of substrate of 0.80 eV, against a bar of 0.40 and 1.71 for predicting no change", "least_change_taken_as_resolved": "0.8 eV"}}, "failed": {"a barrier's change between two metals on one substrate": "an error of 0.44 eV, against a bar of 0.40 and 0.38 for predicting no change", "work of separation": "an error in a change of 1.04 J/m², against a bar of 0.45 and 0.54 for predicting no change"}}, "known_limit": "Against measurements of liquid metals on crystals with a gap, this method's works of separation did worse than predicting no change. They are those of ideal, clean faces, and can be many times the measured ones, above all on diamond, SiC and nitrides.", "warnings": ["r²SCAN often makes a magnetic metal's moments too large, as it may CoS₂'s.", "Nothing tests how far the two crystals would react in time, or whether this interface could be grown. Other faces, endings or oxygen contents can give very different values."], "substrate": {"formula": "Cs2S3", "space_group": "Cmc2_1", "lattice_lengths_A": [7.67, 10.953, 7.985], "face": "(010)", "cells_in_the_ending": 1, "outer_planes_before_relaxing": "Cs, Cs at 0.4 Å, S₂ at 1.1 Å, S at 1.5 Å", "on_the_relaxed_bare_face": "each element's outermost atom lies at a depth of 0.0 Å for Cs and 0.9 Å for S", "hse06_gap_eV": 2.42, "r2scan_rvv10_gap_without_spin_orbit_coupling_eV": 1.62, "spin_orbit_coupling_included": true, "bare_ionisation_energy_eV": 3.31, "bare_electron_affinity_eV": 0.89}, "film": {"formula": "CoS2", "space_group": "Pa-3", "lattice_lengths_A": [5.504, 5.504, 5.504], "face": "(100)", "cells_in_the_ending": 1, "outer_planes_before_relaxing": "S₂, Co₂ at 0.6 Å, S₂ at 1.2 Å, S₂ at 2.8 Å", "on_the_relaxed_bare_face": "each element's outermost atom lies at a depth of 0.0 Å for S and 0.7 Å for Co", "note": "The lattice lengths are the unstrained crystal's, and the bare levels the strained film's.", "bare_work_function_eV": 4.83}, "fit": "2 cells of CoS₂(100) on 1 of Cs₂S₃(010), with [01-1] along [100], in 61.2 Å² and 100 atoms; the film is strained by +2.6% and −1.5% in the plane and −0.6% along its normal", "values": {"electron_barrier_eV": 1.68, "hole_barrier_eV": 0.73, "work_of_separation_J_per_m2": 0.4, "shortest_distance_across_A": 3.5, "interface_dipole_eV": 2.25}, "standard_errors": {}, "definitions": {"electron_barrier_eV": "The substrate's conduction edge less the Fermi level.", "hole_barrier_eV": "The Fermi level less the substrate's valence edge.", "work_of_separation_J_per_m2": "The energy to part the interface into two relaxed slabs, with the film still strained.", "shortest_distance_across_A": "The shortest distance between an atom of the substrate and one of the film.", "interface_dipole_eV": "How far joining raises the film's levels against the substrate's, from where a common vacuum level puts them."}, "search": ["the learned potential PET-MAD, with D3's dispersion, relaxed 32 placings, and has a work of separation of 0.47 J/m² for this one", "Cs₂S₃ ends, before relaxing and in one cell of its face, in Cs, Cs at 0.4 Å, S₂ at 1.1 Å, S at 1.5 Å", "CoS₂ ends, before relaxing and in one cell of its face, in S₂, Co₂ at 0.6 Å, S₂ at 1.2 Å, S₂ at 2.8 Å", "the potential has no spin, and was given Ni in place of Co", "in the search, magnetic CoS₂ kept its bulk's structure throughout"], "other_endings": [], "bonding": "shortest distance across 3.50 Å (S–Cs, the film's atom first); contacts within 1.17 times their covalent radii and 0.7 Å of both atoms' shortest: S–Cs 11.4 per nm² at 3.50–3.89 Å, Co–Cs 4.9 per nm² at 3.50–4.23 Å", "magnetism": ["bulk CoS₂ is ferromagnetic, with 1.0 µB on Co and 1.0 µB for each formula unit, which came lowest from 6 collinear starts in VASP's r²SCAN before it was relaxed, by 59 meV for each magnetic atom; longer and non-collinear orders weren't tried, and the real crystal's may differ", "in our DFT code's spheres, which differ from VASP's, its magnetic atoms nearest the interface have 1.1 to 1.2 µB on Co, against 1.1 µB on Co at the bare face; inside the slab they have 1.0 to 1.1 µB on Co", "with spins started as in the bulk, the joined cell has 21.0 µB, and its parts 20.0"], "moments_of_the_structures_atoms_bohr_magnetons": [0.0, 0.0, -0.0, -0.0, -0.0, 0.0, 0.0, 0.0, 0.0, 0.0, -0.0, -0.0, 0.0, 0.0, 0.0, 0.0, 0.0, 0.0, 0.0, 0.0, 0.0, 0.0, 0.0, 0.0, 0.0, 0.0, 0.0, 0.0, 0.0, 0.0, 0.0, 0.0, 0.0, 0.0, 0.0, 0.09, 0.07, 0.06, 0.01, 0.01, -0.05, -0.05, 1.12, 1.13, -0.04, -0.04, 0.0, 0.01, 0.98, 0.94, -0.02, -0.02, -0.01, -0.02, 1.0, 1.06, -0.01, -0.01, -0.03, -0.02, 1.04, 1.04, 0.0, 0.01, -0.04, -0.04, 1.1, 1.15, -0.03, -0.03, -0.05, -0.05, 1.12, 1.13, -0.04, -0.04, 0.0, 0.01, 0.98, 0.94, -0.02, -0.02, -0.01, -0.02, 1.01, 1.05, -0.01, -0.01, -0.03, -0.02, 1.06, 1.03, 0.0, 0.01, -0.03, -0.04, 1.15, 1.08, -0.03, -0.03], "structure": {"cell_A": [[7.67, 0.0, 0.0], [0.0, 7.985, 0.0], [0.0, 0.0, 48.0]], "symbols": "Cs Cs S S S S S S Cs Cs Cs Cs S S S S S S Cs Cs Cs Cs S S S S S S Cs Cs Cs Cs S S S S S S Cs Cs S S Co Co S S S S Co Co S S S S Co Co S S S S Co Co S S S S Co Co S S S S Co Co S S S S Co Co S S S S Co Co S S S S Co Co S S S S Co Co S S", "substrate_atoms": 40, "positions_from_the_learned_potential_A": [[7.67, 0.15, 6.57], [3.84, 5.56, 6.76], [2.16, 2.64, 7.49], [5.51, 2.64, 7.5], [3.83, 1.47, 7.91], [7.66, 5.48, 8.84], [1.69, 6.64, 9.28], [5.97, 6.63, 9.28], [0.0, 1.77, 10.06], [3.83, 3.89, 10.39], [3.84, 7.94, 11.89], [0.0, 5.72, 12.26], [6.0, 2.65, 12.97], [1.67, 2.65, 12.97], [0.0, 1.49, 13.42], [3.84, 5.49, 14.34], [5.51, 6.64, 14.8], [2.16, 6.64, 14.8], [3.84, 1.72, 15.51], [0.0, 3.95, 15.88], [0.0, 7.94, 17.36], [3.84, 5.72, 17.73], [2.16, 2.65, 18.45], [5.51, 2.65, 18.45], [3.84, 1.49, 18.9], [0.0, 5.49, 19.82], [1.67, 6.64, 20.27], [6.0, 6.64, 20.27], [0.0, 1.72, 20.99], [3.84, 3.95, 21.36], [3.89, 7.95, 22.91], [7.64, 5.75, 23.22], [6.0, 2.66, 23.95], [1.7, 2.64, 23.89], [0.02, 1.52, 24.37], [3.83, 5.51, 25.4], [5.5, 6.65, 25.78], [2.19, 6.72, 25.65], [3.83, 1.63, 26.68], [0.15, 4.12, 26.71], [0.78, 5.02, 41.43], [5.45, 5.9, 41.43], [7.37, 3.02, 40.83], [7.37, 7.02, 40.83], [6.29, 1.03, 40.23], [1.62, 0.15, 40.23], [7.37, 6.14, 38.7], [4.38, 7.02, 38.7], [1.62, 1.03, 38.1], [5.45, 1.03, 38.1], [7.37, 7.89, 37.5], [2.7, 7.02, 37.5], [0.78, 5.02, 35.96], [5.45, 5.9, 35.96], [7.37, 3.02, 35.36], [7.37, 7.02, 35.36], [6.29, 1.03, 34.76], [1.62, 0.15, 34.76], [7.37, 6.14, 33.23], [4.38, 7.02, 33.23], [1.62, 1.03, 32.63], [5.45, 1.03, 32.63], [7.37, 7.89, 32.03], [2.7, 7.02, 32.03], [0.78, 5.02, 30.49], [5.45, 5.9, 30.49], [7.37, 3.02, 29.89], [7.37, 7.02, 29.89], [6.29, 1.03, 29.29], [1.62, 0.15, 29.29], [4.61, 1.03, 41.43], [1.62, 1.9, 41.43], [3.54, 7.02, 40.83], [3.54, 3.02, 40.83], [2.46, 5.02, 40.23], [5.45, 4.14, 40.23], [3.54, 2.15, 38.7], [0.54, 3.02, 38.7], [5.45, 5.02, 38.1], [1.62, 5.02, 38.1], [3.54, 3.9, 37.5], [6.53, 3.02, 37.5], [4.61, 1.03, 35.96], [1.62, 1.9, 35.96], [3.54, 7.02, 35.36], [3.54, 3.02, 35.36], [2.46, 5.02, 34.76], [5.45, 4.14, 34.76], [3.54, 2.15, 33.23], [0.54, 3.02, 33.23], [5.45, 5.02, 32.63], [1.62, 5.02, 32.63], [3.54, 3.9, 32.03], [6.53, 3.02, 32.03], [4.61, 1.03, 30.49], [1.62, 1.9, 30.49], [3.54, 7.02, 29.89], [3.54, 3.02, 29.89], [2.46, 5.02, 29.29], [5.45, 4.14, 29.29]], "relaxed_positions_A": [[7.67, 0.15, 6.57], [3.84, 5.56, 6.76], [2.16, 2.64, 7.49], [5.51, 2.64, 7.5], [3.83, 1.47, 7.91], [7.66, 5.48, 8.84], [1.69, 6.64, 9.28], [5.97, 6.63, 9.28], [0.0, 1.77, 10.06], [3.83, 3.89, 10.39], [3.84, 7.94, 11.89], [0.0, 5.72, 12.26], [6.0, 2.65, 12.97], [1.67, 2.65, 12.97], [0.0, 1.49, 13.42], [3.84, 5.49, 14.34], [5.51, 6.64, 14.8], [2.16, 6.64, 14.8], [3.84, 1.72, 15.51], [0.0, 3.95, 15.88], [0.0, 7.94, 17.36], [3.84, 5.72, 17.73], [2.16, 2.65, 18.45], [5.51, 2.65, 18.45], [3.84, 1.49, 18.9], [0.0, 5.49, 19.82], [1.67, 6.64, 20.27], [6.0, 6.64, 20.27], [0.0, 1.72, 20.99], [3.84, 3.95, 21.36], [3.88, 7.96, 22.85], [7.64, 5.74, 23.2], [6.0, 2.65, 23.96], [1.72, 2.64, 23.9], [0.03, 1.5, 24.38], [3.85, 5.54, 25.4], [5.51, 6.65, 25.83], [2.19, 6.71, 25.66], [3.83, 1.68, 26.66], [0.15, 4.07, 26.69], [0.78, 5.02, 41.48], [5.46, 5.9, 41.48], [7.37, 3.03, 40.88], [7.37, 7.02, 40.88], [6.3, 1.03, 40.28], [1.62, 0.16, 40.28], [7.37, 6.15, 38.75], [4.38, 7.02, 38.75], [1.62, 1.03, 38.15], [5.46, 1.03, 38.15], [7.37, 7.9, 37.55], [2.7, 7.02, 37.55], [0.78, 5.02, 36.01], [5.46, 5.9, 36.01], [7.37, 3.03, 35.41], [7.37, 7.02, 35.41], [6.3, 1.03, 34.81], [1.62, 0.16, 34.81], [7.36, 6.14, 33.24], [4.39, 7.03, 33.25], [1.61, 1.04, 32.65], [5.44, 1.03, 32.65], [7.36, 7.91, 32.07], [2.67, 7.02, 32.07], [0.75, 5.02, 30.37], [5.45, 5.92, 30.36], [7.32, 3.0, 29.98], [7.39, 7.07, 29.93], [6.37, 1.01, 29.24], [1.65, 0.1, 29.2], [4.61, 1.03, 41.48], [1.62, 1.91, 41.48], [3.54, 7.02, 40.88], [3.54, 3.03, 40.88], [2.46, 5.02, 40.28], [5.46, 4.15, 40.28], [3.54, 2.15, 38.75], [0.54, 3.03, 38.75], [5.46, 5.02, 38.15], [1.62, 5.02, 38.15], [3.54, 3.9, 37.55], [6.53, 3.03, 37.55], [4.61, 1.03, 36.01], [1.62, 1.91, 36.01], [3.54, 7.02, 35.41], [3.54, 3.03, 35.41], [2.46, 5.02, 34.81], [5.46, 4.15, 34.81], [3.53, 2.14, 33.25], [0.55, 3.04, 33.26], [5.44, 5.03, 32.65], [1.6, 5.03, 32.65], [3.52, 3.92, 32.08], [6.5, 3.02, 32.09], [4.59, 1.03, 30.37], [1.61, 1.91, 30.38], [3.49, 7.0, 29.93], [3.55, 3.08, 29.97], [2.54, 4.98, 29.24], [5.47, 4.06, 29.27]], "largest_force_eV_per_A": 0.065}, "run_times": ["structure search with the learned potential PET-MAD and D3 (100 atoms): 215 s on 16 vCPUs (AMD EPYC).", "r²SCAN+rVV10 potentials and edges of a bulk crystal in our DFT code (10 atoms): 7 s on 16 vCPUs (AMD EPYC).", "HSE06 band edges of a bulk crystal in our DFT code (10 atoms): 14 s on 16 vCPUs (AMD EPYC).", "r²SCAN+rVV10 relaxation of a slab in our DFT code, 3 runs (40 to 100 atoms): 44 to 486 s each on 16 vCPUs (Intel Xeon).", "r²SCAN+rVV10 single point of a slab in our DFT code, 3 runs (40 to 100 atoms): 43 to 762 s each on 16 vCPUs (Intel Xeon)."]}